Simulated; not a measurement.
{"formula": "AgSb5O13", "space_group": "Cmcm", "property": "Bader charges", "method": {"name": "r²SCAN, with Bader's analysis of the density", "program": "our DFT code", "known_error": "In our tests on over 100 crystals, our DFT code's and VASP's mean charges of an element differed by 0.01 e in the median, and by about 0.3 e at most, in perchlorates, where our DFT code's match a calculation with all the electrons."}, "notes": ["Sites are numbered by element in the order of the structure's list, and are given only where an element's atoms differ by 0.05 e or more.", "A Bader charge is not an oxidation state: in a salt it's usually smaller, and in an alloy it also counts how the atoms share the space.", "Our own script averages the atoms' charges, and gives any maximum of the density on a bond between two like atoms of a non-metal or metalloid to those atoms.", "The values leave out spin–orbit coupling.", "The remaining notes are on the crystal's structure and ground state.", "r²SCAN puts Cu's and Ag's filled d levels too high, so such a compound's gap is typically 0.8 to 1.5 eV too narrow, and can close.", "With spin–orbit coupling a gap in r²SCAN is usually too narrow, so it needn't be nearer the real one than the gap without."], "caution": "The crystal's structure or ground state is in some doubt; see the notes after the results.", "values": {"mean_charges_e": {"Ag": 0.79, "Sb": 3.11, "O": -1.26}, "charges_of_unlike_sites_e": {"Sb1": 3.08, "Sb2": 3.14, "Sb3": 3.1, "O1": -1.29, "O2": -1.29, "O3": -1.21, "O4": -1.29, "O5": -1.24, "O6": -1.25}, "mean_basin_volumes_Å3": {"Ag": 21.8, "Sb": 9.0, "O": 13.6}}, "structure": {"cell": {"a": 6.605, "b": 8.915, "c": 16.584}, "sites": [["Ag", "4c", 0, 0.1311, 0.25], ["Sb", "4a", 0, 0, 0], ["Sb", "8f", 0, 0.232, 0.6395], ["Sb", "8f", 0, 0.3853, 0.0794], ["O", "4c", 0, 0.8266, 0.25], ["O", "8e", 0.3105, 0, 0], ["O", "8f", 0, 0.0138, 0.6148], ["O", "8f", 0, 0.2261, 0.5103], ["O", "8f", 0, 0.4466, 0.6526], ["O", "16h", 0.2023, 0.27, 0.1352]], "relaxed_in": "r²SCAN", "starting_structure": "a guess, made by putting other elements into another crystal's structure, and relaxing or resizing it with learned potentials"}, "ground_state": {"method": "r²SCAN", "program": "our DFT code", "energy_above_hull_meV_per_atom": 0, "magnetic_order": "none"}, "notes_on_the_results": {"notes": ["The remaining notes are on the crystal's structure and ground state.", "The ground state's band edges weren't searched for again with spin–orbit coupling, so its gap with that may be too wide."]}, "run_times": {"this_property": ["Our DFT code, r²SCAN single point with Bader charges (38 atoms, 96 k-points): 29 s on 16 vCPUs (AMD EPYC)."]}}